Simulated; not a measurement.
{"property": "how strain changes a point defect's energies", "host": "α-quartz", "formula": "SiO2", "defect": "Cr on a site of Si", "symbol": "Cr_Si", "method": "Plane-wave PAW DFT, in a supercell of 144 sites with one k-point away from Γ, Gaussian smearing of 0.01 eV and no symmetry, at 0 K and without vibrations, dispersion or spin–orbit coupling. Each charge starts from its own lowest site, structure and spin, which a search of many sites, rebonded shapes and random moves had found in r²SCAN and HSE06, without strain. HSE06 relaxed the atoms to 0.005 eV/Å without strain, and to 0.01 at each strain of the series. DD-r²SCAN and r²SCAN each moved the atoms again, without strain. Each method has its own lattice and elastic constants, and its cutoff's middle is 510 eV in HSE06, 570 eV in DD-r²SCAN and 570 eV in r²SCAN. DD-r²SCAN is a dielectric-dependent global hybrid on r²SCAN, whose 41.7% of exact exchange is the inverse of r²SCAN's optical permittivity. G₀W₀ gives only the slope of the host's gap, on r²SCAN's orbitals and lattice and among 4×4×2 k-points, and warned that its gap or screening isn't converged. Each relaxed cell was searched for lower electronic states, with an open shell's net spin held. A strained one starts from the unstrained structure and magnetic order, so another form may come lower under strain. Dipoles come from the stress less the perfect supercell's, averaged over the defect's own symmetry. Charged formation energies have Kumagai and Oba's correction, with r²SCAN's static permittivity and its slope in the strain. Their dipoles take the band edge's own slope, in place of the program's estimated offset.", "known_error": "Against measurements, and as a share of their mean size, HSE06 missed the volumes of 12 dopants in Si, Ge, GaAs and diamond by 20% on average, the pressure shifts of 16 levels in Si, Ge, GaAs and InP by 19%, and the traceless dipoles of 6 defects in Si and diamond by 26%, with every clear sign right. Most of those levels' shifts are largely the band's own. No other host was checked, and so no oxide or nitride.", "definitions": "Strain and stress are positive in tension. The conventional cell's a lies along x and its b in the plane of x and y, and tensors are listed as xx, yy, zz, yz, xz and xy. The elastic dipole is minus the formation energy's slope in the strain, with the atoms' chemical potentials fixed. The relaxation volume is that energy's slope in the pressure, where 1 Å³ is 6.24 meV/GPa. It's the crystal's change of volume at a fixed number of sites. An atom's listed neighbours are only its nearest, and may leave out bonds that are over about a tenth longer. A charged defect's values depend on where its electrons go, and have the Fermi level tied to the valence band's top unless they name the conduction band. Where a strain splits either edge, dipoles and slopes take its mean, while the series takes the highest valence state and the lowest conduction one. Under biaxial strain the crystal is a film on the named plane with a free face, and under uniaxial stress a bar along the named direction with free sides, both by linear elasticity. Slopes are for the printed orientation under each equivalent plane or direction. The series takes at each sign the one that lowers the energy most, as if the defect could turn. Each charge is oriented and turned by itself, so the difference of two charges' printed slopes needn't be a level's. The values hold only for the printed form and its copies under the host's symmetry. Any form on an unlike site or along an unlike bond wasn't strained, though it can lie close in energy and have slopes of the other sign.", "notes": ["In this host relaxation volumes, and the slopes that follow from them, can depend on the supercell's size. In r²SCAN a larger supercell changed 5 of 14 tested states' relaxation volumes in this host by 12 to 26%.", "A charged state's volume from the pressure series' energies is rough in this host. A level that involves a strongly relaxed state can depend on the cell. ", "By the search it can also take the charge -2, at which it wasn't strained.", "All the methods share a supercell and k-point that needn't have the host's symmetry. Where an unpaired electron has nearly equal orbitals to choose from, that can pick one or turn the dipole."], "host_crystal": {"space_group": "P3_221", "a_b_c_Å": {"HSE06": [4.982, 4.982, 5.467], "DD-r²SCAN": [4.904, 4.904, 5.392], "r²SCAN": [4.919, 4.919, 5.416]}, "volume_per_atom_Å3": {"HSE06": 13.06, "DD-r²SCAN": 12.48, "r²SCAN": 12.61}, "bulk_modulus_GPa": {"HSE06": 32, "DD-r²SCAN": 36, "r²SCAN": 38}, "elastic_constants_in_HSE06_GPa": {"C11": 87, "C12": -3, "C13": 7, "C14": 20, "C24": -20, "C33": 94, "C44": 55, "C56": 20, "C66": 45}, "band_gap_eV": {"HSE06": 7.7, "DD-r²SCAN": 10.63, "r²SCAN": 6.61}, "gap_under_pressure_meV_per_GPa": {"HSE06": 105.0, "DD-r²SCAN": 129.0, "r²SCAN": 93.1, "G₀W₀": 77.2}, "dipole_to_add_per_unit_charge_for_the_conduction_band_in_HSE06_eV": [3.5, 3.5, 3.0, 0.0, 0.0, 0.0]}, "states": [{"charge": 1, "net_spin_μB": 1, "structure_in_HSE06": {"point_group_within_0.04_Å": "2", "in_words": "One Cr has 4 O at 1.67 to 1.68 Å, and lies on a site of Si, which in the perfect crystal has 4 neighbours at a mean 1.61 Å. The largest moments, in μB, are 0.90 on Cr.", "nearest_atoms_Å": ["Cr 0.00 0.00 0.00", "O -0.54 1.44 -0.67", "O 0.15 -1.21 -1.15", "O -1.12 -0.47 1.16", "O 1.51 0.26 0.66"]}, "Bader_charges_and_volumes_in_HSE06": "Cr +2.28 e and 7.5 Å³; the perfect host's O -1.68 e and 18.2 Å³; the perfect host's Si +3.35 e and 2.7 Å³", "elastic_dipole_eV": {"HSE06": [0.3, -0.6, 0.0, 0.4, -0.7, -0.8], "DD-r²SCAN": [-0.1, -0.8, -0.2, 0.5, -0.8, -0.6], "r²SCAN": [0.0, -0.3, 0.0, 0.5, -0.9, -0.3]}, "relaxation_volume_Å3": {"HSE06": -0.4, "DD-r²SCAN": -1.6, "r²SCAN": -0.4}, "relaxation_volume_with_the_Fermi_level_at_the_conduction_band_Å3": {"HSE06": 16.4, "DD-r²SCAN": 19.1, "r²SCAN": 14.5}, "slopes_of_the_formation_energy": {"meV_per_%_of_biaxial_strain": {"(0 0 1)": {"HSE06": 2, "DD-r²SCAN": 8, "r²SCAN": 3}}, "meV_per_%_of_strain_under_uniaxial_stress": {"[1 0 0], [0 1 0]": {"HSE06": -2, "DD-r²SCAN": 1, "r²SCAN": 1}, "[1 1 0]": {"HSE06": 7, "DD-r²SCAN": 7, "r²SCAN": 2}}}}, {"charge": 0, "net_spin_μB": 2, "structure_in_HSE06": {"point_group_within_0.04_Å": "2", "in_words": "One Cr has 4 O at 1.74 Å, and lies on a site of Si, which in the perfect crystal has 4 neighbours at a mean 1.61 Å. The largest moments, in μB, are 1.74 on Cr.", "nearest_atoms_Å": ["Cr 0.00 0.00 0.00", "O -0.55 1.50 -0.69", "O 0.08 -1.22 -1.24", "O -1.08 -0.54 1.25", "O 1.58 0.29 0.68"]}, "Bader_charges_and_volumes_in_HSE06": "Cr +2.18 e and 8.1 Å³", "elastic_dipole_eV": {"HSE06": [1.7, 0.6, 1.3, 0.3, -0.6, -1.0], "DD-r²SCAN": [1.8, 0.7, 1.5, 0.3, -0.6, -1.0], "r²SCAN": [1.8, 0.8, 1.7, 0.4, -0.6, -0.9]}, "relaxation_volume_Å3": {"HSE06": 6.1, "DD-r²SCAN": 6.0, "r²SCAN": 5.8}, "slopes_of_the_formation_energy": {"meV_per_%_of_biaxial_strain": {"(0 0 1)": {"HSE06": -21, "DD-r²SCAN": -23, "r²SCAN": -22}}, "meV_per_%_of_strain_under_uniaxial_stress": {"[1 0 0], [0 1 0]": {"HSE06": -15, "DD-r²SCAN": -15, "r²SCAN": -14}, "[1 1 0]": {"HSE06": -1, "DD-r²SCAN": 1, "r²SCAN": 0}}}}, {"charge": -1, "net_spin_μB": 3, "structure_in_HSE06": {"point_group_within_0.04_Å": "2", "in_words": "One Cr has 4 O at 1.83 to 1.85 Å, and lies 0.19 Å from a site of Si, which in the perfect crystal has 4 neighbours at a mean 1.61 Å. The host's other largest moves are O by 0.50 Å, O by 0.50 Å, O by 0.41 Å and O by 0.41 Å. The largest moments, in μB, are 2.69 on Cr.", "nearest_atoms_Å": ["Cr 0.00 0.00 0.00", "O 0.03 1.25 1.34", "O -1.09 0.60 -1.34", "O -1.00 -1.46 0.57", "O 1.76 0.14 -0.57", "O 4.15 0.69 -1.35", "O -2.67 -3.25 1.35"]}, "Bader_charges_and_volumes_in_HSE06": "Cr +1.95 e and 10.0 Å³", "elastic_dipole_eV": {"HSE06": [6.2, 2.6, 1.4, 0.3, 0.6, 3.1], "DD-r²SCAN": [6.1, 3.0, 1.8, -0.2, -0.4, 2.7], "r²SCAN": [5.7, 3.0, 1.7, -0.3, -0.4, 2.3]}, "relaxation_volume_Å3": {"HSE06": 17.5, "DD-r²SCAN": 16.8, "r²SCAN": 15.3}, "relaxation_volume_with_the_Fermi_level_at_the_conduction_band_Å3": {"HSE06": 0.7, "DD-r²SCAN": -3.9, "r²SCAN": 0.3}, "slopes_of_the_formation_energy": {"meV_per_%_of_biaxial_strain": {"(0 0 1)": {"HSE06": -85, "DD-r²SCAN": -88, "r²SCAN": -84}}, "meV_per_%_of_strain_under_uniaxial_stress": {"[1 0 0], [1 1 0]": {"HSE06": -58, "DD-r²SCAN": -56, "r²SCAN": -51}, "[0 1 0]": {"HSE06": -6, "DD-r²SCAN": 0, "r²SCAN": -2}}}}], "levels": [{"transition": "(+1/0)", "above_the_valence_band_eV": {"HSE06": 1.54, "DD-r²SCAN": 2.29, "r²SCAN": 1.24}, "growth_of_its_distance_from_the_valence_band_meV_per_GPa": {"HSE06": 41, "DD-r²SCAN": 47, "r²SCAN": 39}, "growth_of_its_distance_from_the_conduction_band_meV_per_GPa": {"HSE06": 64, "DD-r²SCAN": 82, "r²SCAN": 54}}, {"transition": "(0/-1)", "above_the_valence_band_eV": {"HSE06": 4.62, "DD-r²SCAN": 5.71, "r²SCAN": 4.19}, "growth_of_its_distance_from_the_valence_band_meV_per_GPa": {"HSE06": 71, "DD-r²SCAN": 68, "r²SCAN": 59}, "growth_of_its_distance_from_the_conduction_band_meV_per_GPa": {"HSE06": 34, "DD-r²SCAN": 61, "r²SCAN": 34}}], "agreement_of_the_methods": "Each of the defect's volumes and slopes has 3 methods. Of the 13 that aren't close to zero, they differ on the sign of 1 (the volume of the charge -1 at the conduction band), and their range is a median 17% of the largest size. They agree on the order of the charges' volumes.", "series_in_HSE06": {"hydrostatic_pressure": {"volume_change_%": [-1.5, 0.0, 1.5], "pressure_GPa": [0.52, 0.0, -0.45], "band_gap_eV": [7.754, 7.702, 7.649], "charge_+1": {"change_in_formation_energy_meV": [-2, 0, 3], "the_same_at_the_conduction_band_meV": [50, 0, -50], "mean_distance_from_Cr_to_its_4_nearest_O_Å": [1.675, 1.675, 1.675]}, "charge_0": {"change_in_formation_energy_meV": [18, 0, -17], "mean_distance_from_Cr_to_its_4_nearest_O_Å": [1.74, 1.741, 1.741]}, "charge_-1": {"change_in_formation_energy_meV": [52, 0, -53], "mean_distance_from_Cr_to_its_4_nearest_O_Å": [1.841, 1.842, 1.843]}, "(+1/0)_above_the_valence_band_eV": [1.559, 1.539, 1.519], "(0/-1)_above_the_valence_band_eV": [4.654, 4.62, 4.584]}, "biaxial_strain_on_(0 0 1)": {"strain_%": [-2.0, -1.0, 0.0, 1.0, 2.0], "stress_GPa": [-1.82, -0.88, 0.0, 0.78, 1.53], "volume_change_per_unit_strain": 1.85, "band_gap_eV": [7.834, 7.768, 7.702, 7.633, 7.55], "rise_of_the_valence_top_beyond_its_mean_slope_meV": [-1, -1, 0, 4, 21], "charge_+1": {"change_in_formation_energy_meV": [-6, -3, 0, 5, 22], "the_same_at_the_conduction_band_meV": [125, 63, 0, -65, -131], "mean_distance_from_Cr_to_its_4_nearest_O_Å": [1.675, 1.675, 1.675, 1.676, 1.676]}, "charge_0": {"change_in_formation_energy_meV": [42, 21, 0, -20, -39], "mean_distance_from_Cr_to_its_4_nearest_O_Å": [1.739, 1.74, 1.741, 1.741, 1.741]}, "charge_-1": {"change_in_formation_energy_meV": [163, 83, 0, -87, -184], "mean_distance_from_Cr_to_its_4_nearest_O_Å": [1.839, 1.84, 1.842, 1.843, 1.844]}, "(+1/0)_above_the_valence_band_eV": [1.587, 1.563, 1.539, 1.514, 1.479], "(0/-1)_above_the_valence_band_eV": [4.741, 4.682, 4.62, 4.553, 4.475]}, "uniaxial_stress_along_[1 0 0]_unless_another_is_named": {"strain_%": [-1.0, 0.0, 1.0], "stress_GPa": [-0.8, 0.0, 0.8], "volume_change_per_unit_strain": 0.89, "band_gap_eV": [7.733, 7.702, 7.657], "rise_of_the_valence_top_beyond_its_mean_slope_meV": [0, 0, 13], "charge_+1": {"direction": ["[1 1 0]", null, "[1 0 0]"], "change_in_formation_energy_meV": [-8, 0, 9], "the_same_at_the_conduction_band_meV": [23, 0, -36], "mean_distance_from_Cr_to_its_4_nearest_O_Å": [1.675, 1.675, 1.676]}, "charge_0": {"direction": ["[1 1 0]", null, "[1 0 0]"], "change_in_formation_energy_meV": [0, 0, -16], "mean_distance_from_Cr_to_its_4_nearest_O_Å": [1.741, 1.741, 1.741]}, "charge_-1": {"direction": ["[0 1 0]", null, "[1 0 0]"], "change_in_formation_energy_meV": [7, 0, -74], "mean_distance_from_Cr_to_its_4_nearest_O_Å": [1.842, 1.842, 1.843]}, "(+1/0)_above_the_valence_band_eV": [1.547, 1.539, 1.514], "(0/-1)_above_the_valence_band_eV": [4.626, 4.62, 4.562]}}, "run_times": ["HSE06 relaxation and search for lower states of the perfect supercell, in the DFT code (144 atoms): 24 s on one H200.", "HSE06 relaxation and search for lower states, in the DFT code, 3 runs (144 atoms): 1,887 to 3,592 s each on 8 vCPUs (AMD EPYC 9755).", "HSE06 relaxations and searches for lower states under strain of the perfect supercell, in the DFT code, 2 runs (144 atoms): 36 to 37 s each on one H100.", "HSE06 relaxations and searches for lower states under strain of the perfect supercell, in the DFT code, 3 runs (144 atoms): 38 to 68 s each on one H200.", "HSE06 relaxations and searches for lower states under strain, in the DFT code, 3 runs (144 atoms): 7,812 to 16,407 s each on 8 vCPUs (Intel Xeon).", "DD-r²SCAN relaxation and search for lower states of the perfect supercell, in the DFT code (144 atoms): 47 s on one H200.", "DD-r²SCAN relaxation and search for lower states, in the DFT code, 3 runs (144 atoms): 45 to 60 s each on one H100.", "r²SCAN relaxation and search for lower states of the perfect supercell, in the DFT code (144 atoms): 97 s on 8 vCPUs (AMD EPYC).", "r²SCAN relaxation and search for lower states, in the DFT code, 3 runs (144 atoms): 192 to 832 s each on 8 vCPUs (Intel Xeon)."]}